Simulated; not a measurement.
{"series": "Wet etching of Si(OH)₂F–OSi(OH)₃ by water", "what_changes": "the number of explicit waters", "about": "These values are gathered from the members' own records, and the series may have further members that aren't given here. A pair of members is compared in the methods that have both. The methods disagree on it if two put it in opposite orders, each by more than any stated margin, and it's otherwise too close to tell if one is within that margin. Signs are counted likewise. A percentage is null where the mean size is within the margin. Agreement between methods doesn't show that they're right.", "quantities": [{"quantity": "the free-energy barrier at 25 °C, in kJ/mol, as the largest rise from the separate reactants, their complex or an intermediate", "methods_and_checks": ["Each cluster is a free molecule, whose name gives the bond that breaks after a dash, or as atoms 1 and 2 of its SMILES, and one step's rate isn't a film's etch rate. The functionals' values are def2-TZVPD single points by PySCF 2.15.1, in SMD water unless another continuum is named, on B3LYP-D4's structures, which a learned potential proposed, and with B3LYP-D4's vibrations. Any CCSD(T) is Psi4 1.11's DLPNO, with MP2's correction to the basis limit and ωB97M-V's solvation. The separate reactants are the cluster alone, and the etchant with its waters, each at 1 mol/L but for water, which is pure. Every method's barrier is along the path whose top is the lowest found by ωB97M-V, though it may start from a minimum beside that path, and every method's highest free energy is on that same path, which needn't be the lowest by the other methods. These calculations missed their check against measurements. ωB97M-V's barriers are 13 kJ/mol (17%) off on average for molecules in water, and order 49 of 53 clearly different pairs rightly, but its differences are about as far off as the measured ones are large. Against films' etch rates it's 27 kJ/mol (30%) off for Si, Ge and their compounds, and 44 (54%) too low for metals' oxides. It orders only 24 of 35 clear pairs of films rightly, and wrongly makes nitride faster than silica in dilute HF, and Ge slower than Si in H₂O₂."], "members": [{"member": "no further water molecules", "note": "Associative.", "ωB97M-V": 127.2, "PBE0-D3(BJ)": 125.9, "r²SCAN-D4": 121.7, "LC-ωPBE-D3(BJ)": 132.0, "CCSD(T)": 135.1, "ωB97M-V in C-PCM": 131.4}, {"member": "1 further water molecule", "note": "Associative.", "ωB97M-V": 76.3, "PBE0-D3(BJ)": 75.9, "r²SCAN-D4": 68.4, "LC-ωPBE-D3(BJ)": 76.3, "CCSD(T)": 87.7, "ωB97M-V in C-PCM": 79.5}, {"member": "2 further water molecules", "note": "Associative.", "ωB97M-V": 59.0, "PBE0-D3(BJ)": 58.8, "r²SCAN-D4": 51.9, "LC-ωPBE-D3(BJ)": 58.7, "CCSD(T)": 70.8, "ωB97M-V in C-PCM": 61.6}, {"member": "3 further water molecules", "note": "Associative.", "ωB97M-V": 50.8, "PBE0-D3(BJ)": 56.0, "r²SCAN-D4": 52.4, "LC-ωPBE-D3(BJ)": 53.0, "CCSD(T)": 61.8, "ωB97M-V in C-PCM": 53.0}, {"member": "4 further water molecules", "note": "Associative.", "ωB97M-V": 50.3, "PBE0-D3(BJ)": 55.6, "r²SCAN-D4": 50.6, "LC-ωPBE-D3(BJ)": 54.2, "ωB97M-V in C-PCM": 56.9}, {"member": "6 further water molecules", "note": "Associative.", "ωB97M-V": 42.1, "PBE0-D3(BJ)": 52.8, "r²SCAN-D4": 47.4, "LC-ωPBE-D3(BJ)": 42.7, "ωB97M-V in C-PCM": 48.8}], "agreement": {"margin": 4.0, "all methods": {"on_each_member's_sign": {"agree": 6, "disagree": 0}, "on_each_pair's_order": {"agree": 10, "disagree": 0, "too_close_to_tell": 5}}, "PBE0-D3(BJ) against ωB97M-V": {"on_each_member's_sign": {"agree": 6, "disagree": 0}, "on_each_pair's_order": {"agree": 10, "disagree": 0, "too_close_to_tell": 5}, "mean_difference": 3.22, "mean_absolute_difference_as_percent_of_the_mean_size": 5.7, "mean_absolute_difference_in_changes_between_members_as_percent_of_their_mean_size": 16.1}, "r²SCAN-D4 against ωB97M-V": {"on_each_member's_sign": {"agree": 6, "disagree": 0}, "on_each_pair's_order": {"agree": 11, "disagree": 0, "too_close_to_tell": 4}, "mean_difference": -2.22, "mean_absolute_difference_as_percent_of_the_mean_size": 6.8, "mean_absolute_difference_in_changes_between_members_as_percent_of_their_mean_size": 19.1}, "LC-ωPBE-D3(BJ) against ωB97M-V": {"on_each_member's_sign": {"agree": 6, "disagree": 0}, "on_each_pair's_order": {"agree": 14, "disagree": 0, "too_close_to_tell": 1}, "mean_difference": 1.87, "mean_absolute_difference_as_percent_of_the_mean_size": 2.9, "mean_absolute_difference_in_changes_between_members_as_percent_of_their_mean_size": 7.6}, "ωB97M-V in C-PCM against ωB97M-V": {"on_each_member's_sign": {"agree": 6, "disagree": 0}, "on_each_pair's_order": {"agree": 14, "disagree": 0, "too_close_to_tell": 1}, "mean_difference": 4.25, "mean_absolute_difference_as_percent_of_the_mean_size": 6.3, "mean_absolute_difference_in_changes_between_members_as_percent_of_their_mean_size": 6.9}, "CCSD(T) against ωB97M-V": {"on_each_member's_sign": {"agree": 4, "disagree": 0}, "on_each_pair's_order": {"agree": 6, "disagree": 0}, "mean_difference": 10.5, "mean_absolute_difference_as_percent_of_the_mean_size": 13.4, "mean_absolute_difference_in_changes_between_members_as_percent_of_their_mean_size": 4.9}}}, {"quantity": "the path's highest free energy above the separate reactants at 25 °C, in kJ/mol", "methods_and_checks": ["Each cluster is a free molecule, whose name gives the bond that breaks after a dash, or as atoms 1 and 2 of its SMILES, and one step's rate isn't a film's etch rate. The functionals' values are def2-TZVPD single points by PySCF 2.15.1, in SMD water unless another continuum is named, on B3LYP-D4's structures, which a learned potential proposed, and with B3LYP-D4's vibrations. Any CCSD(T) is Psi4 1.11's DLPNO, with MP2's correction to the basis limit and ωB97M-V's solvation. The separate reactants are the cluster alone, and the etchant with its waters, each at 1 mol/L but for water, which is pure. Every method's barrier is along the path whose top is the lowest found by ωB97M-V, though it may start from a minimum beside that path, and every method's highest free energy is on that same path, which needn't be the lowest by the other methods. These calculations missed their check against measurements. ωB97M-V's barriers are 13 kJ/mol (17%) off on average for molecules in water, and order 49 of 53 clearly different pairs rightly, but its differences are about as far off as the measured ones are large. Against films' etch rates it's 27 kJ/mol (30%) off for Si, Ge and their compounds, and 44 (54%) too low for metals' oxides. It orders only 24 of 35 clear pairs of films rightly, and wrongly makes nitride faster than silica in dilute HF, and Ge slower than Si in H₂O₂."], "members": [{"member": "no further water molecules", "ωB97M-V": 127.2, "PBE0-D3(BJ)": 125.5, "r²SCAN-D4": 121.0, "LC-ωPBE-D3(BJ)": 132.0, "CCSD(T)": 135.1, "ωB97M-V in C-PCM": 131.4}, {"member": "1 further water molecule", "ωB97M-V": 76.3, "PBE0-D3(BJ)": 74.1, "r²SCAN-D4": 65.8, "LC-ωPBE-D3(BJ)": 76.3, "CCSD(T)": 87.7, "ωB97M-V in C-PCM": 79.5}, {"member": "2 further water molecules", "ωB97M-V": 59.0, "PBE0-D3(BJ)": 54.5, "r²SCAN-D4": 46.2, "LC-ωPBE-D3(BJ)": 58.7, "CCSD(T)": 70.8, "ωB97M-V in C-PCM": 61.6}, {"member": "3 further water molecules", "ωB97M-V": 50.8, "PBE0-D3(BJ)": 50.1, "r²SCAN-D4": 45.1, "LC-ωPBE-D3(BJ)": 53.0, "CCSD(T)": 61.8, "ωB97M-V in C-PCM": 53.0}, {"member": "4 further water molecules", "ωB97M-V": 50.3, "PBE0-D3(BJ)": 51.4, "r²SCAN-D4": 44.3, "LC-ωPBE-D3(BJ)": 54.2, "ωB97M-V in C-PCM": 56.9}, {"member": "6 further water molecules", "ωB97M-V": 41.5, "PBE0-D3(BJ)": 39.1, "r²SCAN-D4": 33.2, "LC-ωPBE-D3(BJ)": 40.8, "ωB97M-V in C-PCM": 45.3}], "agreement": {"margin": 4.0, "all methods": {"on_each_member's_sign": {"agree": 6, "disagree": 0}, "on_each_pair's_order": {"agree": 12, "disagree": 0, "too_close_to_tell": 3}}, "PBE0-D3(BJ) against ωB97M-V": {"on_each_member's_sign": {"agree": 6, "disagree": 0}, "on_each_pair's_order": {"agree": 13, "disagree": 0, "too_close_to_tell": 2}, "mean_difference": -1.73, "mean_absolute_difference_as_percent_of_the_mean_size": 3.1, "mean_absolute_difference_in_changes_between_members_as_percent_of_their_mean_size": 6.5}, "r²SCAN-D4 against ωB97M-V": {"on_each_member's_sign": {"agree": 6, "disagree": 0}, "on_each_pair's_order": {"agree": 12, "disagree": 0, "too_close_to_tell": 3}, "mean_difference": -8.25, "mean_absolute_difference_as_percent_of_the_mean_size": 12.2, "mean_absolute_difference_in_changes_between_members_as_percent_of_their_mean_size": 9.9}, "LC-ωPBE-D3(BJ) against ωB97M-V": {"on_each_member's_sign": {"agree": 6, "disagree": 0}, "on_each_pair's_order": {"agree": 14, "disagree": 0, "too_close_to_tell": 1}, "mean_difference": 1.65, "mean_absolute_difference_as_percent_of_the_mean_size": 2.9, "mean_absolute_difference_in_changes_between_members_as_percent_of_their_mean_size": 8.2}, "ωB97M-V in C-PCM against ωB97M-V": {"on_each_member's_sign": {"agree": 6, "disagree": 0}, "on_each_pair's_order": {"agree": 14, "disagree": 0, "too_close_to_tell": 1}, "mean_difference": 3.77, "mean_absolute_difference_as_percent_of_the_mean_size": 5.6, "mean_absolute_difference_in_changes_between_members_as_percent_of_their_mean_size": 5.3}, "CCSD(T) against ωB97M-V": {"on_each_member's_sign": {"agree": 4, "disagree": 0}, "on_each_pair's_order": {"agree": 6, "disagree": 0}, "mean_difference": 10.5, "mean_absolute_difference_as_percent_of_the_mean_size": 13.4, "mean_absolute_difference_in_changes_between_members_as_percent_of_their_mean_size": 4.9}}}]}